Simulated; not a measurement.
{"step": "PF* → F* + P*", "face": "CoAl(110)", "method": "r²SCAN+rVV10 single points in two plane-wave PAW programs, our DFT code and VASP 6.6.1 (at 600 eV, mostly on its GW or hard potentials, with real-space projectors and from a rough start in RPBE), on a saddle and the minima on its two sides, as rev-vdW-DF2 made them from a learned potential's path. They share the slab of 64 atoms, the k-mesh and the smearing. Both values are without spin, so that they can be compared. rev-vdW-DF2 found no moment at the saddle, though r²SCAN may have a lower, magnetic state. The minima needn't be the lowest states of the reactants and products, and a star marks what is adsorbed. This tests the programs, and says nothing of the functional's own error.", "bonded": {"before": "P to 2 Al and 2 Co", "top": "P to 2 Al and 2 Co", "after": "F to 1 Al and 1 Co; P to 2 Al and 2 Co"}, "top_above_the_minimum_before_it_eV": {"our DFT code": 0.34, "VASP": 0.331, "difference": "0.009 eV, 2.7% of their mean size"}, "top_above_the_minimum_after_it_eV": {"our DFT code": 0.753, "VASP": 0.774, "difference": "0.021 eV, 2.8% of their mean size"}, "run_times": ["r²SCAN+rVV10 single point on a slab in our DFT code, with a search for lower electronic states, 3 runs (66 atoms): 90 to 213 s each on 16 vCPUs (AMD EPYC, Intel Xeon)."]}